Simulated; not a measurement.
{"formula": "Mg4Pd5Sn4", "space_group": "R3m", "property": "plasma frequency and Fermi velocity", "method": {"name": "r²SCAN", "program": "The DFT code and BoltzTraP2 26.3.1", "known_error": "In our tests on 28 metals, its plasma frequencies missed the measured ones by 13% in the median and were mostly too high, most of all in the magnets Fe and FeSn, at 1.7 and 2.6 times the measured."}, "notes": ["BoltzTraP2 interpolated the bands from 625 irreducible k-points. The sums over the Fermi surface are at 300 K, without spin–orbit coupling. The plasma frequency is Drude's, unscreened. All electrons are taken to have one mean free path λ, which isn't calculated. Correlations that make electrons heavier are left out."], "structure": {"cell": {"a": 4.484, "c": 43.823}, "sites": [["Mg", "3a", 0, 0, 0], ["Mg", "3a", 0, 0, 0.2451], ["Mg", "3a", 0, 0, 0.4975], ["Mg", "3a", 0, 0, 0.7478], ["Pd", "3a", 0, 0, 0.0607], ["Pd", "3a", 0, 0, 0.3095], ["Pd", "3a", 0, 0, 0.5614], ["Pd", "3a", 0, 0, 0.81], ["Pd", "3a", 0, 0, 0.935], ["Sn", "3a", 0, 0, 0.1226], ["Sn", "3a", 0, 0, 0.373], ["Sn", "3a", 0, 0, 0.6245], ["Sn", "3a", 0, 0, 0.8713]], "relaxed_in": "r²SCAN", "starting_structure": "a guess, made by putting other elements into another crystal's structure, and relaxing or resizing it with learned potentials"}, "values": {"plasma_frequency_eV": 5.86, "rms_fermi_velocity_1e5_m_per_s": 8.07, "resistivity_times_mean_free_path_1e-16_ohm_m2": 12.2, "lowest_plasma_frequency_eV": 5.04, "highest_plasma_frequency_eV": 6.23, "resistivity_times_mean_free_path_along_best_axis_1e-16_ohm_m2": 10.8, "resistivity_times_mean_free_path_along_worst_axis_1e-16_ohm_m2": 16.3}, "ground_state": {"method": "r²SCAN", "program": "dft", "energy_above_hull_meV_per_atom": 1, "magnetic_order": "none"}, "notes_on_the_results": {"notes": ["The plasma frequency is 6.23 eV in the ab plane and 5.04 along c, with a root mean square of 5.86. On their own k-mesh, these sums have 0.39 states per eV and atom at the Fermi level.", "The resistivity times λ is 10.8 × 10⁻¹⁶ Ω m² in the ab plane and 16.3 along c, with a harmonic mean of 12.2."]}, "run_times": {"this_property": ["r²SCAN single point with band energies, 7 runs (13 atoms, 196 k-points): from 11 s (bands at 48 k-points) to 72 s (bands at 625 k-points) on 16 vCPUs (AMD EPYC), summing to 4.8 min.", "BoltzTraP2, band interpolation and Boltzmann transport, 4 runs (13 atoms, 10 bands): from 9 s (48 irreducible k-points) to 18 s (625 irreducible k-points) on 4 vCPUs (AMD EPYC), summing to 52 s.", "Together these used 80 vCPU-minutes."]}}